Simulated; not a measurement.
{"formula": "Zr9Ta4Pt", "space_group": "P6_3/mmc", "property": "Bader charges", "method": {"name": "r²SCAN, with Bader's analysis of the density", "program": "our DFT code", "known_error": "In our tests on over 100 crystals, our DFT code's and VASP's mean charges of an element differed by 0.01 e in the median, and by about 0.3 e at most, in perchlorates, where our DFT code's match a calculation with all the electrons."}, "notes": ["Sites are numbered by element in the order of the structure's list, and are given only where an element's atoms differ by 0.05 e or more.", "A Bader charge is not an oxidation state: in a salt it's usually smaller, and in an alloy it also counts how the atoms share the space.", "Our own script averages the atoms' charges, and gives any maximum of the density on a bond between two like atoms of a non-metal or metalloid to those atoms.", "Electrons between the atoms, as in an electride, count as an atom's unless the density has a maximum there.", "The values leave out spin–orbit coupling."], "structure": {"cell": {"a": 8.988, "c": 8.706}, "sites": [["Zr", "6h", 0.5441, 0.0882, 0.25], ["Zr", "12k", 0.1976, 0.3952, 0.0564], ["Ta", "2a", 0, 0, 0], ["Ta", "6h", 0.8867, 0.7734, 0.25], ["Pt", "2c", "1/3", "2/3", 0.25]], "relaxed_in": "r²SCAN", "starting_structure": "a guess, made by putting other elements into another crystal's structure, and relaxing or resizing it with learned potentials"}, "values": {"mean_charges_e": {"Zr": 0.8, "Ta": -1.18, "Pt": -2.51}, "charges_of_unlike_sites_e": {"Zr1": 0.5, "Zr2": 0.96, "Ta1": -0.64, "Ta2": -1.36}, "mean_basin_volumes_Å3": {"Zr": 19.6, "Ta": 24.7, "Pt": 29.4}}, "ground_state": {"method": "r²SCAN", "program": "our DFT code", "energy_above_hull_meV_per_atom": 26, "magnetic_order": "none"}, "run_times": {"this_property": ["Our DFT code, r²SCAN single point with Bader charges (28 atoms, 6×6×6 k-mesh): 90 s on 16 vCPUs (Intel Xeon)."]}}